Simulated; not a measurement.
{"material": "I-42m Zr₃GeO₈(101) on Pnna SnWO₄(100)", "family": "junctions of semiconductors and insulators", "design": {"substrate": "SnWO4", "film": "Zr3GeO8", "fit": 1}, "method": "One abrupt interface between two stoichiometric slabs in vacuum, at 0 K, with the film strained to the substrate. Indices are on the axes of each space group's standard setting. Each crystal was relaxed beforehand in r²SCAN+rVV10 in VASP. The learned potential PET-MAD ranked its faces and endings, and with D3 chose the arrangement, and but for magnetic metals and some other magnets set the film's thinning and inner displacements and each slab's far face, which DFT holds as they are. r²SCAN+rVV10 in our DFT code (PAW, 480 eV, dipole correction) relaxed up to 6 Å on each side of the interface, and the same atoms of each slab alone, for up to three pairs of endings. The values are those of the pair with the highest work of separation less the cost of its two cuts, which is the potential's less what the bare slabs gain in DFT. Band edges are those of the unstrained bulk crystals in HSE06, plus any spin–orbit shift from r²SCAN in VASP, lined up by the atoms' potentials in each slab's middle, and followed to the interface along any field there.", "check_against_measurements": {"summary": "The valence offsets were compared with published measurements on 103 pairs, whatever face was measured, and the conduction offsets on 40, many of them derived from measured gaps. They were 0.91 and 0.93 eV off (root mean square). Half of the valence offsets were within 0.38 eV, but 19 missed by over 1 eV, and the worst by 3.9 eV. Sorted afterwards, those with a face that is said to be made neutral by a partly filled plane, or with a warning of a field, did no better than predicting no change, and those with a gap of over 6 eV were about 1.2 eV off. The work and the dipole are unchecked. About a fifth of the library was added after this comparison: most of its magnets, ordered alloys and semimetals, every crystal of over 24 atoms, and those with Pr, Nd or a noble gas.", "properties": {"valence offset": {"bar": "missed, with a mean error in a change of 0.92 eV, against a bar of 0.35 and 1.76 for predicting no change", "least_change_taken_as_resolved": "0.95 eV"}, "conduction offset": {"bar": "missed, with a mean error in a change of 0.70 eV, against a bar of 0.35 and 1.42 for predicting no change", "least_change_taken_as_resolved": "0.95 eV"}}}, "known_limit": "Our DFT code often warns that a k-mesh, which is shifted off Γ, lacks the crystal's symmetry. For 107 bulk crystals with that warning, the HSE06 gaps were within 0.1 eV of VASP's. Its effect on the slabs is untested.", "warnings": ["Nothing tests how far the two crystals would react in time, or whether this interface could be grown. Other faces, endings or oxygen contents can give very different values."], "caution": "Some of these results are doubtful; see the notes after them.", "substrate": {"formula": "SnWO4", "space_group": "Pnna", "lattice_lengths_A": [5.564, 11.667, 4.98], "face": "(100)", "cells_in_the_ending": 1, "outer_planes_before_relaxing": "O₄, W at 0.3 Å, Sn₂ at 0.8 Å, WO₂ at 1.5 Å", "on_the_relaxed_bare_face": "each element's outermost atom lies at a depth of 0.0 Å for O, 0.6 Å for Sn and 1.2 Å for W", "hse06_gap_eV": 1.78, "r2scan_rvv10_gap_without_spin_orbit_coupling_eV": 1.25, "spin_orbit_coupling_included": true, "bare_ionisation_energy_eV": 6.29, "bare_electron_affinity_eV": 4.51}, "film": {"formula": "Zr3GeO8", "space_group": "I-42m", "lattice_lengths_A": [5.009, 5.009, 10.454], "face": "(101)", "cells_in_the_ending": 1, "outer_planes_before_relaxing": "ZrO, O₂ at 0.8 Å, Ge at 1.4 Å, O₂ at 2.0 Å", "on_the_relaxed_bare_face": "each element's outermost atom lies at a depth of 0.0 Å for O, 0.6 Å for Zr and 1.2 Å for Ge", "note": "The lattice lengths are the unstrained crystal's, and the bare levels the strained film's.", "hse06_gap_eV": 5.72, "r2scan_rvv10_gap_without_spin_orbit_coupling_eV": 4.58, "spin_orbit_coupling_included": true, "bare_ionisation_energy_eV": 7.28, "bare_electron_affinity_eV": 1.57}, "fit": "2 cells of Zr₃GeO₈(101) on 1 of SnWO₄(100), with [010] along [001], in 58.1 Å² and 192 atoms; the film is strained by +0.6% and −0.6% in the plane and +0.2% along its normal", "values": {"valence_offset_eV": -1.95, "conduction_offset_eV": 1.99, "work_of_separation_J_per_m2": 1.25, "shortest_distance_across_A": 2.04, "interface_dipole_eV": -0.95, "alignment": "straddling (type I), with the lower conduction edge in SnWO₄ and the higher valence edge in SnWO₄"}, "standard_errors": {}, "definitions": {"valence_offset_eV": "The film's valence edge less the substrate's.", "conduction_offset_eV": "The film's conduction edge less the substrate's.", "work_of_separation_J_per_m2": "The energy to part the interface into two relaxed slabs, with the film still strained.", "shortest_distance_across_A": "The shortest distance between an atom of the substrate and one of the film.", "interface_dipole_eV": "How far joining raises the film's levels against the substrate's, from where a common vacuum level puts them."}, "search": ["the learned potential PET-MAD, with D3's dispersion, relaxed 48 placings of 3 pairs of endings, and has a work of separation of 1.25 J/m² for this one", "SnWO₄ ends, before relaxing and in one cell of its face, in O₄, W at 0.3 Å, Sn₂ at 0.8 Å, WO₂ at 1.5 Å", "Zr₃GeO₈ ends, before relaxing and in one cell of its face, in ZrO, O₂ at 0.8 Å, Ge at 1.4 Å, O₂ at 2.0 Å"], "other_endings": ["in the same DFT with Zr₃GeO₈ ending in O, ZrO at 0.6 Å, ZrO at 1.5 Å, O at 1.8 Å (the cut goes through a plane of O₂, and leaves it partly filled, with O), which ranks 0.11 J/m² behind: valence offset −2.16 eV, conduction offset +1.78 eV, dipole −0.59 eV and work of separation 1.32 J/m², with a bare ionisation energy of 7.86 eV for Zr₃GeO₈ and Zr–O nearest across (its joined cell's furthest atom, of O, moved 1.35 Å; less sure, for a rearranged joined cell and a rearranged bare slab)", "in the same DFT with Zr₃GeO₈ ending in ZrO, O at 0.3 Å, ZrO at 1.2 Å, O₂ at 1.8 Å, which ranks 0.11 J/m² behind: valence offset −2.30 eV, conduction offset +1.63 eV, dipole −1.16 eV and work of separation 1.15 J/m², with a bare ionisation energy of 7.43 eV for Zr₃GeO₈ and Zr–O nearest across (its joined cell's furthest atom, of O, moved 1.78 Å; less sure, for a rearranged joined cell and a rearranged bare slab)"], "bonding": "shortest distance across 2.04 Å (Zr–O, the film's atom first); contacts within 1.17 times their covalent radii and 0.7 Å of both atoms' shortest: Zr–O 5.2 per nm² at 2.04–2.21 Å, O–Sn 5.2 per nm² at 2.20–2.23 Å", "structure": {"cell_A": [[4.98, 0.0, 0.0], [0.0, 11.667, 0.0], [0.0, 0.0, 53.76]], "symbols": "O O O O W Sn Sn W O O O O O O O O W Sn Sn W O O O O O O O O W Sn Sn W O O O O O O O O W Sn Sn W O O O O O O O O W Sn Sn W O O O O O O O O W Sn Sn W O O O O O O O O W Sn Sn W O O O O O O O O W Sn Sn W O O O O O Zr O O Zr O O Ge O O Zr O O Zr O O Zr O O Ge O O Zr O O Zr O O Zr O O Ge O O Zr O O Zr O O Zr O O Ge O O Zr O O Zr O O Zr O O Ge O O Zr O O Zr O O Zr O O Ge O O Zr O O Zr O O Zr O O Ge O O Zr O O Zr O O Zr O O Ge O O Zr O", "substrate_atoms": 96, "positions_from_the_learned_potential_A": [[0.49, 1.61, 6.53], [2.01, 4.2, 6.53], [4.96, 8.18, 7.04], [2.47, 9.31, 7.0], [1.25, 2.91, 7.46], [4.01, 0.01, 7.63], [3.47, 5.82, 7.62], [1.24, 8.74, 8.07], [4.96, 3.7, 8.44], [2.51, 2.12, 8.45], [0.52, 10.53, 8.53], [1.98, 6.97, 8.52], [4.59, 1.29, 9.51], [2.89, 4.54, 9.51], [0.02, 8.2, 9.85], [2.48, 9.29, 9.83], [3.74, 2.91, 10.02], [1.12, 11.55, 10.47], [1.38, 5.95, 10.47], [3.74, 8.75, 10.98], [4.97, 3.48, 11.18], [2.51, 2.35, 11.19], [4.47, 10.47, 11.34], [3.0, 7.03, 11.34], [0.49, 1.22, 12.47], [2.0, 4.62, 12.47], [4.98, 8.19, 12.61], [2.49, 9.31, 12.61], [1.24, 2.92, 12.81], [3.88, 0.0, 13.3], [3.59, 5.83, 13.3], [1.24, 8.75, 13.8], [4.98, 3.47, 13.99], [2.49, 2.36, 13.99], [0.49, 10.45, 14.14], [2.0, 7.05, 14.14], [4.49, 1.22, 15.25], [2.98, 4.62, 15.25], [0.0, 8.19, 15.39], [2.49, 9.31, 15.39], [3.73, 2.92, 15.59], [1.1, 0.0, 16.09], [1.39, 5.83, 16.09], [3.73, 8.75, 16.58], [0.0, 3.47, 16.78], [2.49, 2.36, 16.78], [4.49, 10.45, 16.92], [2.98, 7.05, 16.92], [0.49, 1.22, 18.03], [2.0, 4.62, 18.03], [4.98, 8.19, 18.18], [2.49, 9.31, 18.18], [1.24, 2.92, 18.37], [3.88, 0.0, 18.87], [3.59, 5.83, 18.87], [1.24, 8.75, 19.36], [4.98, 3.47, 19.56], [2.49, 2.36, 19.56], [0.49, 10.45, 19.71], [2.0, 7.05, 19.71], [4.49, 1.22, 20.81], [2.98, 4.62, 20.81], [0.0, 8.19, 20.96], [2.49, 9.31, 20.96], [3.73, 2.92, 21.15], [1.1, 0.0, 21.65], [1.39, 5.83, 21.65], [3.73, 8.75, 22.15], [0.0, 3.47, 22.34], [2.49, 2.36, 22.34], [4.49, 10.45, 22.49], [2.98, 7.05, 22.49], [0.5, 1.18, 23.63], [1.9, 4.59, 23.64], [0.28, 8.1, 23.49], [2.65, 9.38, 23.78], [1.21, 2.88, 24.03], [3.95, 11.55, 24.54], [3.6, 5.67, 24.44], [1.32, 8.67, 24.82], [0.01, 3.35, 25.28], [2.48, 2.31, 25.16], [0.43, 10.17, 25.31], [2.39, 7.2, 25.38], [4.38, 1.25, 26.79], [2.9, 4.6, 26.32], [4.94, 7.55, 25.93], [2.55, 9.41, 26.61], [3.58, 2.89, 26.86], [0.67, 0.47, 28.65], [1.35, 5.49, 27.55], [3.72, 8.16, 27.11], [4.5, 3.62, 28.24], [2.24, 2.51, 28.05], [4.93, 8.85, 28.24], [2.99, 6.83, 28.0], [4.7, 8.1, 47.23], [3.53, 9.59, 46.58], [4.19, 11.43, 46.92], [1.92, 11.0, 45.91], [0.72, 7.01, 45.88], [2.3, 8.34, 45.42], [4.65, 9.45, 44.94], [0.84, 10.74, 44.55], [4.69, 0.3, 44.01], [4.75, 6.96, 44.0], [3.23, 8.24, 43.48], [1.86, 10.21, 43.22], [4.19, 9.76, 42.44], [3.25, 0.05, 42.32], [1.72, 7.82, 42.18], [4.3, 7.35, 41.45], [0.75, 9.33, 41.21], [2.25, 10.63, 40.73], [4.65, 11.51, 40.63], [3.23, 6.97, 40.08], [2.15, 8.27, 39.52], [4.74, 9.14, 39.43], [3.24, 10.45, 38.95], [4.3, 6.6, 38.71], [4.22, 0.29, 37.97], [0.74, 8.06, 37.82], [1.72, 10.0, 37.66], [4.3, 9.52, 36.93], [0.75, 11.51, 36.68], [4.74, 6.98, 36.2], [2.16, 7.85, 36.11], [3.23, 9.15, 35.55], [2.16, 10.45, 34.97], [4.72, 11.33, 34.9], [0.74, 6.83, 34.44], [4.34, 8.72, 34.25], [1.72, 8.32, 33.34], [0.71, 10.27, 33.32], [1.69, 0.55, 33.15], [4.25, 0.1, 32.41], [3.23, 7.7, 32.12], [4.55, 9.23, 31.83], [1.84, 10.31, 31.38], [3.23, 11.36, 31.02], [4.89, 6.92, 30.52], [2.37, 7.97, 30.35], [0.65, 8.87, 30.18], [4.28, 10.8, 29.74], [2.21, 2.27, 47.23], [1.04, 3.76, 46.58], [1.7, 5.6, 46.92], [4.41, 5.17, 45.91], [3.21, 1.18, 45.88], [4.79, 2.5, 45.42], [2.16, 3.61, 44.94], [3.33, 4.91, 44.55], [2.2, 6.14, 44.01], [2.26, 1.12, 44.0], [0.74, 2.41, 43.48], [4.35, 4.38, 43.22], [1.7, 3.93, 42.44], [0.76, 5.88, 42.32], [4.21, 1.98, 42.18], [1.81, 1.51, 41.45], [3.24, 3.5, 41.21], [4.74, 4.8, 40.73], [2.16, 5.67, 40.63], [0.74, 1.14, 40.08], [4.64, 2.43, 39.52], [2.25, 3.31, 39.43], [0.75, 4.61, 38.95], [1.81, 0.76, 38.71], [1.73, 6.13, 37.97], [3.23, 2.23, 37.82], [4.21, 4.16, 37.66], [1.81, 3.69, 36.93], [3.24, 5.68, 36.68], [2.25, 1.14, 36.2], [4.65, 2.02, 36.11], [0.74, 3.32, 35.55], [4.66, 4.63, 35.0], [2.27, 5.53, 34.85], [3.24, 1.01, 34.42], [1.87, 2.95, 34.24], [4.26, 2.52, 33.39], [3.24, 4.41, 33.29], [4.3, 6.25, 33.1], [1.91, 5.85, 32.27], [0.74, 1.97, 32.07], [2.2, 3.33, 31.73], [4.56, 4.23, 31.32], [0.82, 5.46, 30.92], [2.31, 1.13, 30.47], [4.83, 1.83, 30.19], [3.18, 3.07, 29.96], [1.86, 4.83, 29.6]], "relaxed_positions_A": [[0.49, 1.61, 6.53], [2.01, 4.2, 6.53], [4.96, 8.18, 7.04], [2.47, 9.31, 7.0], [1.25, 2.91, 7.46], [4.01, 0.01, 7.63], [3.47, 5.82, 7.62], [1.24, 8.74, 8.07], [4.96, 3.7, 8.44], [2.51, 2.12, 8.45], [0.52, 10.53, 8.53], [1.98, 6.97, 8.52], [4.59, 1.29, 9.51], [2.89, 4.54, 9.51], [0.02, 8.2, 9.85], [2.48, 9.29, 9.83], [3.74, 2.91, 10.02], [1.12, 11.55, 10.47], [1.38, 5.95, 10.47], [3.74, 8.75, 10.98], [4.97, 3.48, 11.18], [2.51, 2.35, 11.19], [4.47, 10.47, 11.34], [3.0, 7.03, 11.34], [0.49, 1.22, 12.47], [2.0, 4.62, 12.47], [4.98, 8.19, 12.61], [2.49, 9.31, 12.61], [1.24, 2.92, 12.81], [3.88, 0.0, 13.3], [3.59, 5.83, 13.3], [1.24, 8.75, 13.8], [4.98, 3.47, 13.99], [2.49, 2.36, 13.99], [0.49, 10.45, 14.14], [2.0, 7.05, 14.14], [4.49, 1.22, 15.25], [2.98, 4.62, 15.25], [0.0, 8.19, 15.39], [2.49, 9.31, 15.39], [3.73, 2.92, 15.59], [1.1, 0.0, 16.09], [1.39, 5.83, 16.09], [3.73, 8.75, 16.58], [0.0, 3.47, 16.78], [2.49, 2.36, 16.78], [4.49, 10.45, 16.92], [2.98, 7.05, 16.92], [0.49, 1.22, 18.03], [2.0, 4.62, 18.03], [4.98, 8.19, 18.18], [2.49, 9.31, 18.18], [1.24, 2.92, 18.37], [3.88, 0.0, 18.87], [3.59, 5.83, 18.87], [1.24, 8.75, 19.36], [4.98, 3.47, 19.56], [2.49, 2.36, 19.56], [0.49, 10.45, 19.71], [2.0, 7.05, 19.71], [4.49, 1.22, 20.81], [2.98, 4.62, 20.81], [0.0, 8.19, 20.96], [2.49, 9.31, 20.96], [3.73, 2.92, 21.15], [1.1, 0.0, 21.65], [1.39, 5.83, 21.65], [3.73, 8.75, 22.15], [0.0, 3.47, 22.34], [2.49, 2.36, 22.34], [4.49, 10.45, 22.49], [2.98, 7.05, 22.49], [0.49, 1.17, 23.6], [1.91, 4.59, 23.65], [0.3, 8.11, 23.49], [2.66, 9.37, 23.79], [1.22, 2.87, 23.99], [3.92, 11.52, 24.44], [3.64, 5.67, 24.39], [1.31, 8.68, 24.84], [0.01, 3.32, 25.27], [2.49, 2.3, 25.15], [0.44, 10.2, 25.27], [2.52, 7.25, 25.39], [4.38, 1.25, 26.86], [2.9, 4.61, 26.26], [5.05, 7.57, 25.97], [2.47, 9.39, 26.63], [3.58, 2.91, 26.82], [0.63, 0.47, 28.53], [1.35, 5.48, 27.48], [3.66, 8.12, 27.03], [4.46, 3.67, 28.21], [2.21, 2.55, 27.99], [4.84, 8.85, 28.19], [3.0, 6.8, 27.98], [4.69, 8.14, 47.16], [3.52, 9.63, 46.5], [4.18, 11.47, 46.84], [1.91, 11.04, 45.83], [0.7, 7.05, 45.81], [2.29, 8.37, 45.34], [4.64, 9.48, 44.87], [0.83, 10.78, 44.48], [4.68, 0.34, 43.93], [4.74, 6.99, 43.92], [3.22, 8.28, 43.4], [1.85, 10.25, 43.15], [4.18, 9.8, 42.36], [3.24, 0.08, 42.24], [1.71, 7.85, 42.11], [4.29, 7.38, 41.37], [0.74, 9.37, 41.13], [2.24, 10.67, 40.65], [4.64, 11.54, 40.55], [3.22, 7.01, 40.0], [2.14, 8.3, 39.44], [4.72, 9.18, 39.35], [3.23, 10.48, 38.87], [4.29, 6.63, 38.63], [4.21, 0.33, 37.9], [0.73, 8.1, 37.74], [1.71, 10.03, 37.58], [4.29, 9.56, 36.85], [0.74, 11.55, 36.6], [4.73, 7.01, 36.12], [2.15, 7.89, 36.03], [3.22, 9.19, 35.47], [2.14, 10.47, 34.9], [4.69, 11.37, 34.83], [0.73, 6.87, 34.35], [4.35, 8.76, 34.19], [1.71, 8.36, 33.27], [0.68, 10.31, 33.24], [1.66, 0.6, 33.09], [4.22, 0.12, 32.35], [3.2, 7.73, 32.02], [4.51, 9.26, 31.75], [1.8, 10.36, 31.32], [3.2, 11.4, 30.94], [4.85, 6.95, 30.45], [2.32, 8.01, 30.26], [0.6, 8.93, 30.09], [4.23, 10.84, 29.65], [2.2, 2.3, 47.16], [1.03, 3.8, 46.5], [1.69, 5.63, 46.84], [4.4, 5.2, 45.83], [3.19, 1.21, 45.81], [4.78, 2.54, 45.34], [2.15, 3.65, 44.87], [3.32, 4.94, 44.48], [2.19, 6.17, 43.93], [2.25, 1.16, 43.92], [0.73, 2.44, 43.4], [4.34, 4.41, 43.15], [1.69, 3.96, 42.36], [0.75, 5.92, 42.24], [4.2, 2.02, 42.11], [1.8, 1.55, 41.37], [3.23, 3.53, 41.13], [4.73, 4.84, 40.65], [2.15, 5.71, 40.55], [0.73, 1.18, 40.0], [4.63, 2.47, 39.44], [2.23, 3.35, 39.35], [0.74, 4.65, 38.87], [1.8, 0.8, 38.63], [1.72, 6.16, 37.9], [3.22, 2.26, 37.74], [4.2, 4.2, 37.58], [1.8, 3.73, 36.85], [3.23, 5.71, 36.6], [2.24, 1.18, 36.12], [4.64, 2.05, 36.03], [0.73, 3.35, 35.47], [4.64, 4.66, 34.94], [2.25, 5.57, 34.79], [3.22, 1.06, 34.33], [1.89, 2.99, 34.18], [4.26, 2.55, 33.32], [3.23, 4.44, 33.22], [4.27, 6.3, 33.03], [1.87, 5.89, 32.21], [0.72, 2.0, 31.96], [2.17, 3.38, 31.67], [4.54, 4.26, 31.27], [0.79, 5.49, 30.85], [2.31, 1.19, 30.44], [4.82, 1.85, 30.1], [3.15, 3.1, 29.89], [1.82, 4.86, 29.55]], "largest_force_eV_per_A": 0.118}, "notes_on_the_results": {"warnings": ["The joined cell has rearranged, moving an atom of O in SnWO₄ by 1.7 Å, and another search could end elsewhere.", "Alone, the slab of SnWO₄ has rearranged, moving an atom of Sn by 1.4 Å. Its bare levels are that slab's, and the work is measured against it."]}, "run_times": ["structure search with the learned potential PET-MAD and D3 (192 atoms): 1,037 s on 16 vCPUs (AMD EPYC).", "r²SCAN+rVV10 potentials and edges of a bulk crystal in our DFT code, 2 runs (12 to 24 atoms): 9 s each on 16 vCPUs (AMD EPYC, Intel Xeon).", "HSE06 band edges of a bulk crystal in our DFT code (24 atoms): 11 s on 60 vCPUs (AMD EPYC).", "HSE06 band edges of a bulk crystal in our DFT code (12 atoms): 13 s on 16 vCPUs (AMD EPYC).", "r²SCAN+rVV10 relaxation of a slab in our DFT code, 7 runs (96 to 192 atoms): 56 to 1,784 s each on 16 vCPUs (AMD EPYC).", "r²SCAN+rVV10 single point of a slab in our DFT code, 7 runs (96 to 192 atoms): 45 to 207 s each on 16 vCPUs (AMD EPYC, Intel Xeon)."]}